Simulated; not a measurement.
{"formula": "Sc3PdGa5", "space_group": "P-62m", "property": "orbital make-up of the electronic states", "method": {"name": "r²SCAN, with Löwdin's projections of the states", "program": "our DFT code", "known_error": "In our tests on 61 crystals, our DFT code and VASP agreed within 0.05 eV on a centre and 1 point on a share nine times in ten, but another choice of orbitals often changes a share by 10 to 60% of itself, and typically moves a centre by 0.1 eV, or by 0.3 for an early metal's d and 0.7 for a metal's p."}, "notes": ["Our DFT code projects the states on free atoms' orbitals, made orthogonal by Löwdin's method, and our own script averages over energy, so counts and shares are approximate.", "A shell's centre is the mean energy of the middle 80% of its filled states, over all its element's atoms, and its marks are the means around their 10% and 90% points. Its count includes its share of the bonds, so a formally empty shell has one too.", "Energies are from the Fermi level, and states are counted down to −12 eV, or −17 for Sc 3d, Ga 4s and Ga 4p. A shell may have gaps between its marks, so its centre is a mean and needn't be a level. Weight in a distant band can pull a mark far out, and the centre too.", "Densities of states are of both spins, and are converged to about 5%, except beside narrow peaks and in dips. Those at the Fermi level are averaged over about 0.1 eV, so beside a steep edge they take in its tail.", "The rest of the states lies in shells that aren't named, such as most elements' outer s, or in no orbital, as between the atoms. Most metals' empty p shells aren't projected on, so their neighbours' counts and shares take in part of that weight.", "The d shell of Sc is wide enough to take in part of the neighbours' states, so its weight in the filled states and at the Fermi level can be too high."], "values": {"filled_shells": {"Sc 3d": {"electrons_per_atom": 1.8, "centre_eV": -2.02, "lower_mark_eV": -6.0, "upper_mark_eV": -0.5}, "Pd 4d": {"electrons_per_atom": 9.2, "centre_eV": -4.02, "lower_mark_eV": -5.2, "upper_mark_eV": -2.7}, "Ga 4s": {"electrons_per_atom": 1.0, "centre_eV": -7.21, "lower_mark_eV": -9.9, "upper_mark_eV": -3.0}, "Ga 4p": {"electrons_per_atom": 2.4, "centre_eV": -3.3, "lower_mark_eV": -7.8, "upper_mark_eV": -1.0}}, "states_at_the_fermi_level_per_eV_per_atom": 0.26, "mean_states_per_eV_per_atom_in_ranges_from_the_fermi_level": {"−1.5 to 0 eV": 0.47, "−0.3 to 0 eV": 0.21, "0 to 0.3 eV": 0.29, "0 to 1.5 eV": 0.56}, "shares_at_the_fermi_level_percent": {"Sc 3d": 66, "Ga 4p": 23, "Pd 4d": 3, "Ga 4s": 2, "the rest": 6}, "states_at_the_fermi_level_per_eV_per_atom_of_its_element": {"Sc 3d": 0.52, "Pd 4d": 0.08, "Ga 4s": 0.01, "Ga 4p": 0.11}}, "structure": {"cell": {"a": 6.622, "c": 4.113}, "sites": [["Sc", "3f", 0.4237, 0, 0], ["Pd", "1a", 0, 0, 0], ["Ga", "2d", "1/3", "2/3", 0.5], ["Ga", "3g", 0.7544, 0, 0.5]], "relaxed_in": "r²SCAN", "starting_structure": "a guess, made by putting other elements into another crystal's structure, and relaxing or resizing it with learned potentials"}, "ground_state": {"method": "r²SCAN", "program": "our DFT code", "energy_above_hull_meV_per_atom": 0, "magnetic_order": "none"}, "notes_on_the_results": {"notes": ["Within 1.5 eV of the Fermi level the density of states, per eV and atom and averaged over about 0.1 eV, is highest (0.99) at −1.20 eV. It stays above half of that from −2.08 to −0.93 eV, which reaches beyond those 1.5 eV. Within 1.5 eV of the Fermi level it is lowest (0.19) at −0.25 eV."]}, "run_times": {"this_property": ["Our DFT code, r²SCAN single point with density of states (9 atoms, 324 k-points, 2,304-point k-mesh for the density of states): 23 s on 16 vCPUs (AMD EPYC)."]}}